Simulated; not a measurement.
{"title": "Ordered monolayers of R–PO(OH)₂ (R = 1H,1H,2H,2H-perfluorodecyl) on bare α-Al₂O₃(1-102)", "method": "Plane-wave PAW DFT in VASP 6.6.1, at 0 K with no vibrations. rev-vdW-DF2 relaxed the structures, and r²SCAN+rVV10, optB88-vdW and BEEF-vdW are single points on those. The three vdW-DFs use VASP's recommended PAW datasets at 500 eV, and r²SCAN+rVV10 harder ones at 600 eV. The single points have real-space projectors, a dipole correction and on a metal a finer mesh of k-points than the relaxations. Smearing is Gaussian, of 0.15 eV on a metal and otherwise 0.03, and energies are extrapolated to none. At each density, rigid molecules with extended chains were packed from random starts, the learned potential PET-MAD-S with D3 relaxed and varied the best of those, and DFT relaxed the lowest few. The free molecule is the lowest of up to four conformers, with its chain extended. A second search on the potential began from the lowest arrangements of the heads and their protons that it had found with ethyl tails.", "known_errors": "This kind of calculation missed our marks against measured monolayers, each of which was compared at its measured density, or else at the one with the lowest energy per molecule. For 33 layers the change of work function was off by 0.5 to 0.6 eV (69 to 87%, by the functional), mostly too negative, which is about as poor as guessing one value. Only 8 of those were measured from a clean face, and there rev-vdW-DF2 was off by 0.4 eV (56%). The tilts of 22 were off by 23° (109%), mostly too large. The thicknesses of 13 were off by 18%, and the densities of 18 by 19%, both mostly too small. The energies are unchecked. A second, harder search of 55 random layers found a packing over 0.1 eV lower for 3 of them, by up to 0.3 eV (16%). It moved their changes of work function, which depend strongly on the packing, by about 0.14 eV (12%) on average, and by up to 1.6 eV. Finer k-points moved 16 layers' energies by at most 0.02 eV (0.3% on average). The layer is a perfect crystal with at most three molecules in its cell, on a flat face. So small a cell can space the heads unevenly, which overstates a layer's crowding. A real layer has disordered chains, domains and pinholes, and may rebuild the face, as thiolates do on Cu, Ag and Au by binding adatoms. The search started from the stated form of the head, with acidic protons free to move, so another form may be lower. No barrier to forming the layer, or to its falling apart, was calculated. The energies leave out the entropy that a gas loses on binding, and any solvent, so they don't by themselves say which density forms. ", "face": {"name": "bare α-Al₂O₃(1-102)", "made": "The slab was cut from the bulk crystal, with 3 layers of five planes, of which the lowest is held. Its back is bare and relaxed. It keeps the lattice constants of r²SCAN+rVV10, and was relaxed again in each layer's own cell."}, "molecule": {"formula": "C₁₀H₆F₁₇O₃P", "smiles": "OP(=O)(O)CCC(F)(F)C(F)(F)C(F)(F)C(F)(F)C(F)(F)C(F)(F)C(F)(F)C(F)(F)F", "R": "1H,1H,2H,2H-perfluorodecyl"}, "equation": "R–PO(OH)₂ → RPO₃H* + H*", "notation": "* marks what is on the face, and a negative energy is downhill from the clean face and the gas. The H* is on one of the face's anions. A tilt is from the face's normal, and the thickness runs from the clean face's highest atom to each molecule's highest, both other than H, and is averaged over the cell's molecules. The change of work function is that of the vacuum level over the face, against that under the slab. It leaves out band bending.", "layers": [{"molecules_per_nm²": 3.08, "area_per_molecule_Å²": 32.5, "molecules_in_the_cell": 3, "k_points": "1×3", "energy_of_the_equation_per_molecule_eV": {"rev-vdW-DF2": -4.62, "r²SCAN+rVV10": -5.12, "optB88-vdW": -5.23, "BEEF-vdW": -4.3}, "energy_per_area_in_rev-vdW-DF2_eV_per_nm²": -14.2, "change_of_work_function_eV": {"rev-vdW-DF2": 0.7, "r²SCAN+rVV10": 0.77, "optB88-vdW": 0.71, "BEEF-vdW": 0.8}, "tilt_of_each_tail_degrees": [43, 39, 32], "thickness_Å": 13.7, "gauche_bonds_within_the_cell's_tails": 1, "each_molecule's_bonds_to_the_face_Å": ["O–Al 1.82, O–Al 1.83", "O–Al 1.81, O–Al 1.83", "O–Al 1.82, O–Al 1.85"], "packings_relaxed_with_the_potential": 480, "DFT's_other_packings_above_it_eV_per_molecule": [0.14, 0.25], "notes_on_the_results": {"doubts": ["Protons moved as it relaxed. In each cell the molecules have given 4 to the face, where by the equation they give 3. The values are of the relaxed structure."]}}, {"molecules_per_nm²": 2.74, "area_per_molecule_Å²": 36.5, "molecules_in_the_cell": 2, "k_points": "2×3", "energy_of_the_equation_per_molecule_eV": {"rev-vdW-DF2": -4.63, "r²SCAN+rVV10": -5.09, "optB88-vdW": -5.22, "BEEF-vdW": -4.35}, "energy_per_area_in_rev-vdW-DF2_eV_per_nm²": -12.7, "change_of_work_function_eV": {"rev-vdW-DF2": 0.78, "r²SCAN+rVV10": 0.86, "optB88-vdW": 0.79, "BEEF-vdW": 0.89}, "tilt_of_each_tail_degrees": [46, 45], "thickness_Å": 12.8, "gauche_bonds_within_the_cell's_tails": 0, "each_molecule's_bonds_to_the_face_Å": ["O–Al 1.84, O–Al 1.84", "O–Al 1.81, O–Al 1.85"], "packings_relaxed_with_the_potential": 480, "DFT's_other_packings_above_it_eV_per_molecule": [0.15, 0.19], "notes_on_the_results": {"doubts": ["Protons moved as it relaxed. In each cell the molecules have given 3 to the face, where by the equation they give 2. The values are of the relaxed structure."]}}, {"molecules_per_nm²": 2.05, "area_per_molecule_Å²": 48.7, "molecules_in_the_cell": 1, "k_points": "2×3", "energy_of_the_equation_per_molecule_eV": {"rev-vdW-DF2": -4.6, "r²SCAN+rVV10": -5.05, "optB88-vdW": -5.17, "BEEF-vdW": -4.31}, "energy_per_area_in_rev-vdW-DF2_eV_per_nm²": -9.4, "change_of_work_function_eV": {"rev-vdW-DF2": 0.6, "r²SCAN+rVV10": 0.65, "optB88-vdW": 0.61, "BEEF-vdW": 0.66}, "tilt_of_each_tail_degrees": [61], "thickness_Å": 10.2, "gauche_bonds_within_the_cell's_tails": 0, "each_molecule's_bonds_to_the_face_Å": ["O–Al 1.82, O–Al 1.85"], "packings_relaxed_with_the_potential": 237, "DFT's_other_packings_above_it_eV_per_molecule": [0.08]}], "between_the_densities": {"molecules_per_nm²_with_the_lowest_energy_per_molecule": {"rev-vdW-DF2": 2.74, "r²SCAN+rVV10": 3.08, "optB88-vdW": 3.08, "BEEF-vdW": 2.74}, "one_density_is_within_0.05_eV_of_the_lowest_in_every_method": true, "energy_of_each_added_molecule_eV": {"from 2.05 to 2.74 per nm²": {"rev-vdW-DF2": -4.7, "r²SCAN+rVV10": -5.2, "optB88-vdW": -5.4, "BEEF-vdW": -4.5}, "from 2.74 to 3.08 per nm²": {"rev-vdW-DF2": -4.5, "r²SCAN+rVV10": -5.3, "optB88-vdW": -5.4, "BEEF-vdW": -3.9}}, "note": "An added molecule's energy is a small difference between two layers, which magnifies their errors several times."}, "structure_of_one_layer": {"molecules_per_nm²": 3.08, "cell_Å": [[-3.511, 13.527, 0.0], [-6.614, -2.254, 0.0], [0.0, 0.0, 42.0]], "atoms_Å": ["O -4.00 9.23 1.00 held", "O -3.53 11.89 1.00 held", "Al -4.87 10.72 1.41 held", "Al -8.42 9.72 1.41 held", "O -8.18 7.91 1.92 held", "O -4.76 3.16 1.92 held", "Al -3.06 9.33 2.69 held", "Al -3.96 12.73 2.69 held", "O -4.17 10.77 3.13 held", "O -8.76 10.34 3.13 held", "O -7.07 8.48 4.43", "O -4.90 4.40 4.43", "Al -8.15 9.96 4.81", "Al -4.84 11.08 4.82", "O -4.70 9.36 5.51", "O -3.03 11.37 5.53", "Al -3.78 13.06 6.25", "Al -2.90 9.66 6.21", "O -5.53 3.22 6.63", "O -7.70 7.30 6.62", "O -3.60 9.92 7.89", "O -9.78 10.40 7.94", "Al -4.65 11.40 8.33", "Al -6.20 3.49 8.37", "O -7.85 8.60 9.11", "O -4.42 3.83 9.16", "Al -2.85 9.99 9.61", "Al -3.67 13.28 9.82", "O -3.74 11.44 10.01", "O -6.70 4.33 10.21", "O -2.24 2.47 1.00 held", "O -1.77 5.12 1.00 held", "Al -3.12 3.95 1.41 held", "Al -6.66 2.96 1.41 held", "O -6.43 1.15 1.92 held", "O -6.51 9.92 1.92 held", "Al -1.30 2.57 2.69 held", "Al -2.21 5.97 2.69 held", "O -2.41 4.01 3.13 held", "O -7.01 3.58 3.13 held", "O -5.31 1.72 4.43", "O -6.65 11.18 4.43", "Al -6.38 3.18 4.82", "Al -3.08 4.31 4.82", "O -2.96 2.60 5.55", "O -1.27 4.61 5.56", "Al -2.00 6.26 6.28", "Al -1.16 2.90 6.28", "O -7.28 9.99 6.60", "O -5.95 0.54 6.62", "O -1.83 3.17 7.98", "O -8.04 3.61 8.03", "Al -2.93 4.62 8.34", "Al -7.98 10.27 8.29", "O -6.10 1.79 9.12", "O -6.18 10.54 9.11", "Al -0.97 3.11 9.92", "Al -1.90 6.65 9.83", "O -2.04 4.68 10.15", "O -8.40 11.06 10.19", "O -6.43 4.72 1.00 held", "O -5.96 7.38 1.00 held", "Al -7.30 6.21 1.41 held", "Al -4.23 7.46 1.41 held", "O -4.00 5.66 1.92 held", "O -0.57 0.91 1.92 held", "Al -5.48 4.82 2.69 held", "Al -6.39 8.22 2.69 held", "O -6.59 6.26 3.13 held", "O -4.58 8.09 3.13 held", "O -2.88 6.22 4.43", "O -0.72 2.16 4.43", "Al -3.95 7.67 4.81", "Al -7.26 6.55 4.82", "O -7.14 4.84 5.55", "O -5.46 6.84 5.53", "Al -6.21 8.53 6.20", "Al -5.34 5.14 6.27", "O -1.36 0.99 6.63", "O -3.52 5.05 6.62", "O -6.02 5.38 7.99", "O -5.59 8.12 7.88", "Al -7.08 6.85 8.34", "Al -2.05 1.28 8.38", "O -3.66 6.31 9.07", "O -6.81 -0.73 9.13", "Al -5.20 5.54 9.90", "Al -5.98 8.76 9.60", "O -6.23 7.01 10.03", "O -2.47 2.02 10.14", "O -8.18 11.49 1.00 held", "O -4.20 0.61 1.00 held", "Al -5.55 -0.55 1.41 held", "Al -2.48 0.70 1.41 held", "O -5.75 12.42 1.92 held", "O -2.33 7.67 1.92 held", "Al -7.24 11.59 2.69 held", "Al -4.64 1.46 2.69 held", "O -4.84 -0.50 3.13 held", "O -2.82 1.32 3.13 held", "O -4.64 13.00 4.43", "O -2.46 8.91 4.42", "Al -2.21 0.94 4.82", "Al -5.52 -0.19 4.82", "O -8.89 11.63 5.54", "O -3.70 0.10 5.56", "Al -4.44 1.76 6.28", "Al -7.09 11.93 6.27", "O -3.09 7.72 6.59", "O -5.28 11.82 6.61", "O -4.25 -1.36 8.01", "O -3.87 1.34 8.00", "Al -5.36 0.13 8.33", "Al -3.79 7.98 8.29", "O -1.92 -0.45 9.07", "O -8.62 6.10 9.08", "Al -6.85 12.19 9.84", "Al -4.26 2.10 9.88", "O -4.47 0.13 10.12", "O -4.24 8.84 10.09", "O -0.53 0.03 11.58", "P -1.78 -0.42 12.33", "O -2.72 -1.38 11.56", "O -2.56 0.90 12.74", "C -1.35 -1.25 13.86", "C 0.04 -0.94 14.45", "C 0.98 -2.10 14.20", "F 1.15 -2.29 12.83", "F 0.43 -3.27 14.68", "C 2.43 -2.01 14.77", "F 3.03 -3.21 14.52", "F 3.09 -1.04 14.06", "C 2.54 -1.65 16.29", "F 1.69 -2.47 16.99", "F 2.11 -0.36 16.43", "C 3.98 -1.75 16.92", "F 4.58 -2.91 16.54", "F 4.71 -0.69 16.44", "C 3.97 -1.69 18.49", "F 3.11 -0.72 18.90", "F 3.54 -2.90 18.95", "C 5.39 -1.40 19.10", "F 5.61 -0.05 19.07", "F 6.35 -2.01 18.36", "C 5.52 -1.89 20.59", "F 4.36 -1.65 21.25", "F 5.76 -3.23 20.57", "C 6.68 -1.21 21.39", "F 7.81 -1.14 20.65", "F 6.31 0.04 21.76", "F 6.92 -1.93 22.51", "H -2.61 1.50 11.92", "H -1.44 -2.32 13.64", "H -2.14 -1.01 14.59", "H -0.04 -0.79 15.54", "H 0.49 -0.02 14.03", "O -4.75 2.34 11.61", "P -6.07 1.98 12.35", "O -6.79 0.82 11.57", "O -6.92 3.22 12.53", "C -5.64 1.19 13.91", "C -4.65 2.00 14.76", "C -4.18 1.18 15.94", "F -3.86 -0.11 15.55", "F -5.18 1.07 16.88", "C -2.92 1.76 16.65", "F -1.84 1.59 15.81", "F -3.12 3.10 16.83", "C -2.58 1.12 18.03", "F -2.70 -0.24 17.95", "F -3.47 1.59 18.95", "C -1.13 1.45 18.54", "F -0.24 0.60 17.94", "F -0.82 2.73 18.19", "C -0.99 1.33 20.10", "F -1.56 2.43 20.67", "F -1.66 0.21 20.50", "C 0.49 1.22 20.61", "F 1.26 2.09 19.90", "F 0.93 -0.05 20.37", "C 0.64 1.54 22.13", "F 0.62 2.89 22.30", "F -0.41 0.99 22.82", "C 1.96 1.00 22.77", "F 1.93 -0.35 22.89", "F 3.02 1.35 22.02", "F 2.10 1.54 24.01", "H -6.69 3.92 11.17", "H -5.20 0.22 13.65", "H -6.58 1.00 14.46", "H -5.11 2.92 15.14", "H -3.77 2.27 14.15", "O -4.53 7.93 12.50", "P -3.67 6.62 12.30", "O -2.41 7.03 11.53", "O -4.42 5.48 11.58", "C -3.27 6.01 13.94", "C -2.27 6.90 14.69", "C -1.95 6.29 16.03", "F -1.44 5.02 15.87", "F -3.10 6.18 16.80", "C -0.91 7.08 16.88", "F 0.32 6.92 16.29", "F -1.22 8.42 16.83", "C -0.84 6.66 18.40", "F -1.13 5.33 18.51", "F -1.78 7.37 19.09", "C 0.56 6.90 19.05", "F 1.40 5.92 18.61", "F 1.04 8.11 18.65", "C 0.53 6.87 20.62", "F 0.07 8.08 21.07", "F -0.31 5.89 21.04", "C 1.95 6.60 21.25", "F 2.89 7.31 20.55", "F 2.21 5.27 21.14", "C 2.06 6.99 22.76", "F 2.14 8.35 22.87", "F 0.94 6.56 23.42", "C 3.30 6.39 23.49", "F 3.20 5.05 23.62", "F 4.44 6.68 22.82", "F 3.38 6.93 24.73", "H -2.69 4.53 10.88", "H -2.84 5.00 13.79", "H -4.22 5.90 14.49", "H -2.68 7.91 14.85", "H -1.33 6.98 14.11", "H -8.30 10.47 10.97", "H -5.13 0.01 10.84", "H -4.43 8.43 11.60"]}, "run_times": ["rev-vdW-DF2 relaxation of a molecule in VASP, with the learned potential PET-MAD-S choosing the steps, 3 runs (37 atoms): 749 to 2,086 s each on 32 vCPUs (AMD EPYC).", "single points of a molecule in VASP, in rev-vdW-DF2, optB88-vdW, BEEF-vdW (37 atoms): 1,159 s on 32 vCPUs (AMD EPYC).", "single points of a molecule in VASP, in r²SCAN+rVV10 (37 atoms): 684 s on 32 vCPUs (AMD EPYC).", "search over packings with the learned potential PET-MAD-S and D3, 20 runs (116 to 231 atoms): 997 to 3,109 s each on 32 vCPUs (AMD EPYC, Intel Xeon).", "rev-vdW-DF2 relaxation in VASP, with the learned potential PET-MAD-S choosing the steps, 18 runs (60 to 231 atoms): 222 to 8,944 s each on 32 vCPUs (AMD EPYC, Intel Xeon).", "single points in VASP, in rev-vdW-DF2, optB88-vdW, BEEF-vdW, 6 runs (60 to 231 atoms): 314 to 2,871 s each on 32 vCPUs (AMD EPYC, Intel Xeon).", "single points in VASP, in r²SCAN+rVV10, 6 runs (60 to 231 atoms): 412 to 2,530 s each on 32 vCPUs (AMD EPYC, Intel Xeon).", "single points in VASP, in rev-vdW-DF2, with spin, 3 runs (97 to 231 atoms): 558 to 2,028 s each on 32 vCPUs (AMD EPYC, Intel Xeon).", "search over packings with the learned potential PET-MAD-S and D3, 10 runs (73 to 97 atoms): 297 to 538 s each on 16 vCPUs (AMD EPYC, Intel Xeon)."]}